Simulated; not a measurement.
{"title": "Diffusion of Nb through HfC, as an interstitial", "series": ["Guests in HfC, between the sites", "Nb in conducting carbides, between the sites"], "method": "Plane-wave PAW DFT in our DFT code, in a neutral periodic cell of the ideal crystal, of fixed size, at 0 K, with no zero-point energy or spin–orbit coupling. The learned potential PET-OMat-S 1.0 proposed starting structures, and gives none of the values. r²SCAN relaxed them with quicker settings: a 2×2×2 k-mesh, a smearing of 0.2 eV, coarser grids, larger cores for a host's late metals, and plane waves that fade out around 390 eV. r²SCAN's energies are single points at those structures, on a 5×5×5 mesh (interpolated from a coarser one) with that cutoff at 390 eV and a search for lower electronic and magnetic states, and are extrapolated from a smearing of 0.1 eV to none. PBEsol, RPBE and optB86b-vdW gave single points on the coarse mesh, with spin only where r²SCAN has moments and with those structures stretched to each one's own lattice, and take r²SCAN's correction for the mesh.", "search": "The potential found 8 forms and tried 62 paths between them. r²SCAN then made 13 relaxations, screened the saddles that could matter by single points, and made 6 climbing-image elastic bands, from bent starts. No saddle's vibrations were calculated. The search lets the guest push out a host atom that stays near, but adds no other defect to the ideal crystal. This is diffusion through the perfect lattice, while in a real film grain boundaries are often much faster.", "definitions": "The migration barrier is the highest saddle of the lowest path found on which the guest can travel without end, over the defect's lowest form. The highest saddle over the guest's own element is the solution energy plus the barrier. The guest comes from body-centred cubic Nb. The host's formation energy takes its carbon from diamond. A relaxation volume is by how much the defect would swell a free crystal, and directions are on the conventional cell's three axes.", "known_errors": "Interstitials' barriers in compounds haven't been checked against measurements. In tests, a final mesh 1.6 times as dense moved 9 barriers by 0.01 eV on average (0.4% of their size, and 0.03 eV at most), and 21 vacancies' formation energies by 0.03 eV on average (1.4% of their size, and 0.13 eV at most). Cells of twice the size moved 14 barriers by 0.09 eV on average (3.0% of their size, and 0.39 eV at most), and 12 vacancies' formation energies by 0.07 eV on average (2.3% of their size, and 0.29 eV at most). VASP in our DFT code's place moved 7 barriers by 0.01 eV on average (0.3% of their size, and 0.02 eV at most), and 4 vacancies' formation energies by 0.01 eV on average (0.3% of their size, and 0.02 eV at most). The search can miss a lower path or form. Of 53 routes that a test searched again, twice as hard and with other potentials, 4 ended with a saddle or a resting form over 0.1 eV lower, and 2 with one that much higher, by up to 23% of the barrier. ", "host": {"name": "HfC", "structure": "rock salt", "space_group": "Fm-3m (225)", "r²SCAN lattice constants, Å": [4.641, 4.641, 4.641], "r²SCAN bulk modulus, GPa": 245, "supercell": "128 sites, at least 13.13 Å from their images", "formation energy, eV per atom": {"r²SCAN": -1.14, "PBEsol": -1.0, "RPBE": -0.97, "optB86b-vdW": -1.05}, "r²SCAN mean Bader charges, e": {"Hf": 2.07, "C": -2.07}, "r²SCAN chemical potentials, in eV from the pure elements'": {"Hf-rich (where C vacancies cost nothing)": {"Hf": -0.84, "C": -1.44}, "C-rich": {"Hf": -2.28, "C": 0.0}}}, "values": {"migration barrier, eV": {"r²SCAN": 1.54, "PBEsol": 1.29, "RPBE": 1.33, "optB86b-vdW": 1.3}, "solution energy, eV": {"r²SCAN": 9.65, "PBEsol": 9.96, "RPBE": 9.42, "optB86b-vdW": 9.82}, "highest saddle over the guest's own element, eV": {"r²SCAN": 11.2, "PBEsol": 11.25, "RPBE": 10.75, "optB86b-vdW": 11.12}, "directions": "That barrier is for travel in all three dimensions.", "agreement": "r²SCAN, PBEsol, RPBE and optB86b-vdW put the migration barrier from 1.29 to 1.54 eV, a spread of 16% of r²SCAN's value."}, "rates": {"about": "Each is log₁₀ of a rate in s⁻¹, as ν exp(−E/kT) with that functional's energy. ν is 3.6 THz, the frequency in a sine-shaped well of the limiting hop's r²SCAN height, length and mass. That leaves out the entropy and the number of equivalent hops, which can add two or more decades, and an error of 0.1 eV is 0.75 decades at 400 °C.", "one interstitial's passages over the highest saddle": {"100 °C": {"r²SCAN": -8.3, "PBEsol": -4.9, "RPBE": -5.4, "optB86b-vdW": -5.0}, "400 °C": {"r²SCAN": 1.0, "PBEsol": 2.9, "RPBE": 2.6, "optB86b-vdW": 2.8}, "800 °C": {"r²SCAN": 5.3, "PBEsol": 6.5, "RPBE": 6.3, "optB86b-vdW": 6.4}}}, "the lowest form, in r²SCAN": {"form": "The guest lies off the sites, 2.0 Å from the nearest.", "guest's nearest atoms' distances, Å": {"C": [2.02, 2.02, 2.02, 2.02], "Hf": [2.47, 2.47, 2.47, 2.47]}, "guest's Bader charge, e": 1.19, "guest's Bader volume, Å³": 10.5, "guest's moment, μB": 0.0, "relaxation volume, Å³": 28.3, "atoms around the guest (x y z from it, Å)": "C 1.17 -1.17 1.16; C -1.17 1.17 1.17; C 1.17 1.17 -1.17; C -1.17 -1.17 -1.17; Hf -1.43 1.41 -1.43; Hf -1.43 -1.43 1.41; Hf 1.42 -1.43 -1.43; Hf 1.43 1.43 1.43"}, "the highest saddle, in r²SCAN": {"on a hop in which": "an atom of Hf moves 1.44 Å and the guest moves 1.44 Å", "guest's nearest atoms' distances, Å": {"C": [1.99, 1.99, 2.3, 2.55], "Hf": [2.26, 2.42]}, "guest's Bader charge, e": 1.16, "guest's Bader volume, Å³": 11.4, "guest's moment, μB": 0.0, "relaxation volume, Å³": 29.0, "atoms around the guest (x y z from it, Å)": "C 1.03 -1.70 0.15; C -1.69 1.03 0.15; Hf 1.59 1.59 0.17; C 0.88 0.88 -1.93; Hf -1.71 -1.71 0.14; C 0.89 0.89 2.21; Hf -1.51 0.95 -2.25; Hf 0.95 -1.51 -2.25; C -1.41 -1.41 -2.13; Hf 0.93 -1.48 2.44; Hf -1.48 0.93 2.44; C -1.43 -1.43 2.41"}, "path": {"about": "Energies here are r²SCAN's with the quicker settings, over form A, which is the lowest with the final ones. These hops can be repeated without end, and each round advances the guest by 2.32 Å along [0 1 0] on average.", "forms": {"A": {"energy, eV": 0.0, "form": "The guest lies off the sites, 2.0 Å from the nearest."}, "B": {"energy, eV": 0.31, "form": "The guest is on a site of Hf, 0.57 Å from its centre. An atom of Hf (2.5 Å from the guest) lies off the sites, 2.06 Å from an atom of C."}}, "hops": [{"from": "A", "to": "B", "in which": "an atom of Hf moves 1.44 Å and the guest moves 1.44 Å", "top, eV": 1.55}, {"from": "B", "to": "B", "in which": "an atom of Hf moves 2.2 Å", "top, eV": 1.51}, {"from": "B", "to": "A", "in which": "an atom of Hf moves 1.44 Å and the guest moves 1.44 Å", "top, eV": 1.55}]}, "run_times": ["r²SCAN relaxation of the perfect supercell, in our DFT code (128 atoms): 133 s on 16 vCPUs (AMD EPYC).", "r²SCAN single points at the full cutoff, on the fine mesh with a search for lower electronic states, and on the coarse mesh, in our DFT code (128 atoms): 695 s on 32 vCPUs (AMD EPYC).", "single points in PBEsol, RPBE, optB86b-vdW, in our DFT code (128 atoms): 339 s on 8 vCPUs (AMD EPYC).", "relaxations of a reference crystal or molecule in each functional, in our DFT code, 8 runs (1 to 8 atoms): 4 to 20 s each on 8 vCPUs (AMD EPYC).", "a search for forms and paths with the learned potential PET-OMat-S 1.0, which only proposes structures (129 atoms): 632 s on 8 vCPUs (Intel Xeon).", "a stretch of the search for the lowest path, which is many r²SCAN relaxations and elastic bands, in our DFT code (129 atoms): 281 s on one H100.", "r²SCAN single points at the full cutoff, on the fine mesh with a search for lower electronic states, and on the coarse mesh, in our DFT code, 4 runs (129 atoms): 36 to 48 s each on one H100.", "single points in PBEsol, RPBE, optB86b-vdW, in our DFT code (129 atoms): 32 s on one H100."]}